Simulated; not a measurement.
{"formula": "Y6In2BO", "space_group": "Fm-3m", "property": "electric field gradients and quadrupole couplings", "method": {"name": "r²SCAN", "program": "dft", "known_error": "In our tests on 74 crystals, 83 quadrupole couplings of various elements lay typically 10% from the measured ones, and within 25% four times in five, though small ones can be far off."}, "notes": ["The gradients are for atoms at rest. Vzz is the tensor's principal value of largest size.", "Spin–orbit coupling is left out, which can move the gradients at and beside In. In our tests it moved some heavy elements' by next to nothing, and Bi's in Bi₂Se₃ by over half."], "values": {"sites": {"Y": {"Vzz_1e21_V_per_m2": -13.3, "asymmetry": 0.0, "Vzz_axis": "along ⟨100⟩ (along its bonds to B and O)"}, "In": {"Vzz_1e21_V_per_m2": 0.0}, "B": {"Vzz_1e21_V_per_m2": 0.0}, "O": {"Vzz_1e21_V_per_m2": 0.0}}}, "structure": {"cell": {"a": 9.825}, "sites": [["Y", "24e", 0.2511, 0, 0], ["In", "8c", 0.25, 0.25, 0.25], ["B", "4a", 0, 0, 0], ["O", "4b", 0.5, 0.5, 0.5]], "relaxed_in": "r²SCAN", "starting_structure": "a guess, made by putting other elements into another crystal's structure, and relaxing or resizing it with learned potentials"}, "ground_state": {"method": "r²SCAN", "program": "dft", "energy_above_hull_meV_per_atom": 0, "magnetic_order": "none"}, "notes_on_the_results": {"notes": ["Among the atoms of Y, Vzz lies along 3 different directions."]}, "run_times": {"this_property": ["r²SCAN single point with electric field gradients (10 atoms, 12×12×12 k-mesh): 7 s on 16 vCPUs (AMD EPYC).", "r²SCAN single point with electric field gradients (10 atoms, 9×9×9 k-mesh): 12 s on 4 vCPUs (AMD EPYC).", "Together these used 2.7 vCPU-minutes."]}}